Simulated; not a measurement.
{"property": "local vibrational modes of a defect", "host": "4H-SiC", "formula": "SiC", "defect": "P on a site of C paired with P on a site of Si", "symbol": "P_C–P_Si", "charge": "0", "space_group_of_the_host": "P6_3mc", "series": ["Local modes of P on a site of C paired with another defect, in 4H-SiC", "Local modes of P_C–P_Si in 4H-SiC, by charge", "Local modes of P_C–P_Si(0) across hosts"], "method": "Every value is calculated by DFT, and not measured, in the plane-wave PAW program VASP 6.6.1, and is in the meta-GGA r²SCAN unless it's under another method's name. The cell has 96 sites, on the lattice of r²SCAN in our DFT code, with one mean-value k-point, a cutoff of 500 eV and the PAW files C_GW_new, P_GW and Si. Each run began with a rough one in PBEsol. The form and spin that it starts from were the lowest at this charge in HSE06, in a search of many sites, shapes and spins in our DFT code, on an earlier build, in which this charge is stable for some Fermi levels. That leaves out states whose carrier spreads into the host's bands. Such a search misses a lower form in about 4% of cases. r²SCAN relaxed that start, and moved the light atom (P#1) by ±0.02 Å along three axes. The other force constants began as the perfect supercell's in r²SCAN, with guessed springs for new bonds. Those that a local mode needs were then calculated, by further moves along it, until at least 95% of it lay along calculated moves. That analysis is by our own code. To compare methods, the screened hybrid HSE06 and the GGAs PBEsol and RPBE were each set to relax the defect in that cell, and to move it there along the highest of those modes, up to three (only the highest of a degenerate set), allowing for a small change in their shape. All keep that one lattice. Each method's own would change its values. There is no dispersion term, spin–orbit coupling, temperature or zero-point expansion of the lattice.", "lab_check": "For modes of heavier atoms, r²SCAN passed a check against 45 measured lines in semiconductors, with none in an oxide. It found no mode for one. Its harmonic values of the rest were 2.0% off on average and 9% at worst, and its changes between defects in one host were 8% off, with the right sign in 269 of the 270 that were over 3%. HSE06 was about 2% off, and PBEsol and RPBE 3 to 4% too low. Over both H and heavier atoms, 45 isotope shifts were 4.6% off. Most of the measured lines were read in abstracts, reviews and tables, and no mode in a gap of the host's bands was among them.", "known_error": "In 95 defects in oxides, nitrides and other crystals with wide gaps, a cell of about twice this size changed local modes by 0.5% on average and 2.6% at most, but for one that relaxed otherwise. A 2×2×2 k-mesh changed those of about 120 defects by 0.2% on average and 3% at most. Harder PAW files at 950 eV changed 115 defects' modes by 0.5% on average and 7% at most. Moving every atom changed three defects' by at most 0.2%. A mode near a band's edge can count as local in one cell and not in another, and one can be missed if it's weakly localised, above all in a gap, or if it lies mostly on a displaced neighbour. Under 1,000 cm⁻¹ HSE06's values, which come from its forces, are now and then rough. ", "definitions": "A local mode here lies outside the perfect crystal's phonon bands (over 1% above their top, or in a gap and 2.5% clear of them), and has at least 30% of its kinetic energy on the light atoms and their neighbours. The defect's other atoms may have modes of their own, which are given apart, and only where they were calculated and lie over 2% above the bands. The point group is that of the atoms within about 3 Å of the defect, to 0.05 Å. Modes that it makes degenerate are given as one, at their mean, since the cell's shape and its k-points can split them, and can lower the point group too. Wavenumbers are harmonic unless they're called anharmonic, and are for each element's commonest isotope. Whether a mode shows in infrared absorption or Raman scattering isn't calculated. A light atom's force constants and own wavenumbers are with every other atom held, along its three principal axes, and aren't lines of a spectrum. Its quartiles are those of the wavenumbers among which its kinetic energy along that axis is shared once all atoms move. Inside the host's bands these are rough, since they rest mostly on the perfect crystal's force constants, and are no sharp lines. A small v is a vacancy.", "structure_in_r²SCAN": {"shape": "One P lies on a 4-fold site of C, with 3 Si at 2.14 to 2.15 Å and 1 P at 2.38 Å. One P lies 0.66 Å from a 4-fold site of Si, with 3 C at 1.81 to 1.82 Å, 1 P at 2.38 Å and 3 Si at 2.54 to 2.56 Å. Those two atoms are 2.38 Å apart.", "point_group": "Cs", "atoms_Å": {"P#1": "0.000 0.000 0.000", "C#2": "1.034 1.211 -0.871", "C#3": "-0.540 0.311 1.706", "C#4": "-0.531 -1.503 -0.871", "P#5": "-1.943 1.124 -0.803", "Si#6": "1.036 -0.601 2.244", "Si#7": "2.531 0.262 -0.201", "Si#8": "1.039 -2.326 -0.202"}, "largest_force_left_eV/Å": 0.006}, "electrons_in_r²SCAN": {"net_spin_μB": 0, "least_gap_within_one_spin_at_the_k_point_eV": 1.26, "energies_of_other_net_spins_above_it_unrelaxed_eV": {"2 μB": 1.18}}, "top_of_the_host's_phonon_bands_in_r²SCAN": "956 cm⁻¹, from the force constants of a perfect cell of 160 sites. Those lack the long-range field of the longest longitudinal optical waves, which may lie higher, or in a gap. Without that field a gap among the optical bands can also close, and a mode in it then isn't listed.", "local_modes": [{"r²SCAN_wavenumber_cm⁻¹": 720, "degeneracy": 1, "lies": "in the gap between the host's phonon bands, from 627 to 740 cm⁻¹", "motion": "It's mostly a motion of other atoms, with under a tenth of its kinetic energy on P#1.", "shares_of_its_kinetic_energy": {"C#2": 0.31, "C#4": 0.31, "Si#8": 0.05, "Si#7": 0.05, "P#1": 0.04}, "moves_for_a_longest_of_1": {"P#1": "-0.11 -0.19 0.01", "C#2": "0.99 -0.08 0.08", "C#3": "-0.08 -0.02 -0.06", "C#4": "-0.56 0.82 -0.09", "P#5": "-0.05 -0.08 0.00", "Si#7": "-0.24 0.09 -0.06", "Si#8": "0.20 -0.17 0.06"}, "changes_of_bonds_with_those_moves": {"P#1–C#2": 0.68, "P#1–C#4": -0.66, "P#1–Si#8": 0.1}, "by_method_cm⁻¹": {"r²SCAN": 720, "HSE06": 725, "PBEsol": 712, "RPBE": 713}, "methods'_range_as_%_of_their_mean": 1.7}, {"r²SCAN_wavenumber_cm⁻¹": 717, "degeneracy": 1, "lies": "in the gap between the host's phonon bands, from 627 to 740 cm⁻¹", "motion": "It's mostly a motion of other atoms, with under a tenth of its kinetic energy on P#1.", "shares_of_its_kinetic_energy": {"C#3": 0.46, "C#4": 0.1, "Si#6": 0.08, "C#2": 0.06, "P#1": 0.04}, "moves_for_a_longest_of_1": {"P#1": "0.05 -0.04 -0.17", "C#2": "-0.36 -0.01 -0.06", "C#3": "0.57 -0.34 0.75", "C#4": "-0.23 0.39 -0.07", "Si#6": "-0.20 0.12 -0.14", "Si#7": "0.09 -0.03 0.02", "Si#8": "0.09 -0.08 0.02"}, "changes_of_bonds_with_those_moves": {"P#1–C#2": -0.27, "P#1–C#3": 0.66, "P#1–C#4": -0.32, "P#1–Si#6": -0.11}, "isotopes_in_r²SCAN": [{"change": "¹³C in place of ¹²C at C#3", "wavenumber_cm⁻¹": 710, "shift_cm⁻¹": -7.1}], "by_method_cm⁻¹": {"r²SCAN": 717, "HSE06": 722, "PBEsol": 710, "RPBE": 711}, "methods'_range_as_%_of_their_mean": 1.6}, {"r²SCAN_wavenumber_cm⁻¹": 706, "degeneracy": 1, "lies": "in the gap between the host's phonon bands, from 627 to 740 cm⁻¹", "motion": "It's mostly a motion of other atoms, with under a tenth of its kinetic energy on P#1.", "shares_of_its_kinetic_energy": {"C#2": 0.25, "C#4": 0.22, "C#3": 0.17, "Si#7": 0.04, "Si#8": 0.03, "Si#6": 0.03}, "moves_for_a_longest_of_1": {"C#2": "0.98 0.15 -0.12", "C#3": "0.25 -0.14 0.78", "C#4": "0.32 -0.87 -0.14", "P#5": "-0.06 0.03 -0.03", "Si#6": "-0.16 0.09 -0.12", "Si#7": "-0.23 0.08 -0.06", "Si#8": "-0.17 0.15 -0.06"}, "changes_of_bonds_with_those_moves": {"P#1–C#2": 0.73, "P#1–C#3": 0.62, "P#1–C#4": 0.7, "P#1–Si#6": -0.2, "P#1–Si#7": -0.2, "P#1–Si#8": -0.19}, "by_method_cm⁻¹": {"r²SCAN": 706, "HSE06": 712, "PBEsol": 696, "RPBE": 697}, "methods'_range_as_%_of_their_mean": 2.3}], "light_atoms_in_r²SCAN": [{"atom": "P#1", "neighbours_Å": {"C#2": 1.815, "C#3": 1.816, "C#4": 1.816, "P#5": 2.384, "Si#6": 2.544, "Si#7": 2.553, "Si#8": 2.556}, "principal_axes": [{"axis": "-0.35 0.04 0.94", "force_constant_eV/Å²": 31.0, "own_wavenumber_cm⁻¹": 522, "quartiles_cm⁻¹": [330, 410, 570]}, {"axis": "0.45 0.88 0.13", "force_constant_eV/Å²": 30.8, "own_wavenumber_cm⁻¹": 520, "quartiles_cm⁻¹": [330, 420, 570]}, {"axis": "0.82 -0.47 0.32", "force_constant_eV/Å²": 12.9, "own_wavenumber_cm⁻¹": 336, "quartiles_cm⁻¹": [230, 320, 370]}]}], "bonds_by_method_Å": {"mean from P#1 to C#2, C#3 and C#4": {"r²SCAN": 1.816, "HSE06": 1.813, "PBEsol": 1.813, "RPBE": 1.819}}, "host_crystal": {"primitive_cell_Å": ["3.0779 0.0000 0.0000", "-1.5390 2.6655 0.0000", "0.0000 0.0000 10.0772"], "supercell_matrices": {"96 sites": [[4, 2, 0], [-2, 2, 0], [1, 2, 1]]}}, "run_times": ["r²SCAN relaxation, force constants and local modes, in VASP, in the small cell (96 atoms): 2,544 s on 16 vCPUs (AMD EPYC).", "HSE06 relaxation and displacements, in VASP, in the small cell (96 atoms): 1,217 s on 32 vCPUs (Intel Xeon).", "PBEsol relaxation and displacements, in VASP, in the small cell (96 atoms): 316 s on 16 vCPUs (AMD EPYC).", "RPBE relaxation and displacements, in VASP, in the small cell (96 atoms): 213 s on 16 vCPUs (Intel Xeon).", "r²SCAN single point at another spin, in VASP, in the small cell (96 atoms): 134 s on 16 vCPUs (AMD EPYC)."]}